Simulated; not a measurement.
{"material": "P2₁/m PbTi₃O₇(100) on P2₁/c Sr₂B₂O₅(001)", "family": "junctions of semiconductors and insulators", "design": {"substrate": "Sr2B2O5", "film": "PbTi3O7", "fit": 1}, "method": "One abrupt interface between two stoichiometric slabs in vacuum, at 0 K, with the film strained to the substrate. Indices are on the axes of each space group's standard setting. Each crystal was relaxed beforehand in r²SCAN+rVV10 in VASP. The learned potential PET-MAD ranked its faces and endings, and with D3 chose the arrangement, and but for magnetic metals and some other magnets set the film's thinning and inner displacements and each slab's far face, which DFT holds as they are. r²SCAN+rVV10 in our DFT code (PAW, 480 eV, dipole correction) relaxed up to 6 Å on each side of the interface, and the same atoms of each slab alone, for up to three pairs of endings. The values are those of the pair with the highest work of separation less the cost of its two cuts, which is the potential's less what the bare slabs gain in DFT. Band edges are those of the unstrained bulk crystals in HSE06, plus any spin–orbit shift from r²SCAN in VASP, lined up by the atoms' potentials in each slab's middle, and followed to the interface along any field there.", "check_against_measurements": {"summary": "The valence offsets were compared with published measurements on 103 pairs, whatever face was measured, and the conduction offsets on 40, many of them derived from measured gaps. They were 0.91 and 0.93 eV off (root mean square). Half of the valence offsets were within 0.38 eV, but 19 missed by over 1 eV, and the worst by 3.9 eV. Sorted afterwards, those with a face that is said to be made neutral by a partly filled plane, or with a warning of a field, did no better than predicting no change, and those with a gap of over 6 eV were about 1.2 eV off. The work and the dipole are unchecked. About a fifth of the library was added after this comparison: most of its magnets, ordered alloys and semimetals, every crystal of over 24 atoms, and those with Pr, Nd or a noble gas.", "properties": {"valence offset": {"bar": "missed, with a mean error in a change of 0.92 eV, against a bar of 0.35 and 1.76 for predicting no change", "least_change_taken_as_resolved": "0.95 eV"}, "conduction offset": {"bar": "missed, with a mean error in a change of 0.70 eV, against a bar of 0.35 and 1.42 for predicting no change", "least_change_taken_as_resolved": "0.95 eV"}}}, "warnings": ["Only those faces of Sr₂B₂O₅ that have small cells were tried, so it may have one of lower energy.", "Nothing tests how far the two crystals would react in time, or whether this interface could be grown. Other faces, endings or oxygen contents can give very different values."], "caution": "Some of these results are doubtful; see the notes after them.", "substrate": {"formula": "Sr2B2O5", "space_group": "P2_1/c", "lattice_lengths_A": [7.723, 5.335, 11.824], "face": "(001)", "cells_in_the_ending": 1, "outer_planes_before_relaxing": "SrO₂, SrO at 0.4 Å, B₂O at 1.0 Å, O₂ at 2.0 Å", "on_the_relaxed_bare_face": "each element's outermost atom lies at a depth of 0.0 Å for O, 0.3 Å for Sr and 0.9 Å for B", "hse06_gap_eV": 6.17, "r2scan_rvv10_gap_without_spin_orbit_coupling_eV": 4.93, "spin_orbit_coupling_included": true, "bare_ionisation_energy_eV": 6.19, "bare_electron_affinity_eV": 0.02}, "film": {"formula": "PbTi3O7", "space_group": "P2_1/m", "lattice_lengths_A": [6.585, 3.808, 10.722], "face": "(100)", "cells_in_the_ending": 1, "outer_planes_before_relaxing": "PbO, O at 1.0 Å, TiO₂ at 1.6 Å, Ti at 2.0 Å (the cut goes through a plane of Pb₂O, and leaves it partly filled, with PbO)", "on_the_relaxed_bare_face": "each element's outermost atom lies at a depth of 0.0 Å for Pb, 0.3 Å for O and 1.8 Å for Ti", "note": "The lattice lengths are the unstrained crystal's, and the bare levels the strained film's.", "hse06_gap_eV": 3.29, "r2scan_rvv10_gap_without_spin_orbit_coupling_eV": 2.32, "spin_orbit_coupling_included": true, "bare_ionisation_energy_eV": 5.74, "bare_electron_affinity_eV": 2.45}, "fit": "2 cells of PbTi₃O₇(100) on 2 of Sr₂B₂O₅(001), with [010] along [100], in 82.4 Å² and 276 atoms; the film is strained by +1.4% and −0.5% in the plane and −0.4% along its normal", "values": {"valence_offset_eV": 0.98, "conduction_offset_eV": -1.9, "work_of_separation_J_per_m2": 1.31, "shortest_distance_across_A": 2.04, "interface_dipole_eV": 0.53, "alignment": "straddling (type I), with the lower conduction edge in PbTi₃O₇ and the higher valence edge in PbTi₃O₇"}, "standard_errors": {}, "definitions": {"valence_offset_eV": "The film's valence edge less the substrate's.", "conduction_offset_eV": "The film's conduction edge less the substrate's.", "work_of_separation_J_per_m2": "The energy to part the interface into two relaxed slabs, with the film still strained.", "shortest_distance_across_A": "The shortest distance between an atom of the substrate and one of the film.", "interface_dipole_eV": "How far joining raises the film's levels against the substrate's, from where a common vacuum level puts them."}, "search": ["the learned potential PET-MAD, with D3's dispersion, relaxed 32 placings, and has a work of separation of 1.38 J/m² for this one", "Sr₂B₂O₅ ends, before relaxing and in one cell of its face, in SrO₂, SrO at 0.4 Å, B₂O at 1.0 Å, O₂ at 2.0 Å", "PbTi₃O₇ ends, before relaxing and in one cell of its face, in PbO, O at 1.0 Å, TiO₂ at 1.6 Å, Ti at 2.0 Å (the cut goes through a plane of Pb₂O, and leaves it partly filled, with PbO)"], "other_endings": [], "bonding": "shortest distance across 2.04 Å (Ti–O, the film's atom first); contacts within 1.17 times their covalent radii and 0.7 Å of both atoms' shortest: Ti–O 2.4 per nm² at 2.04–2.06 Å, O–Sr 6.1 per nm² at 2.29–2.99 Å, Pb–O 2.4 per nm² at 2.30–2.38 Å", "structure": {"cell_A": [[0.0, 7.723, 0.0], [-10.671, 0.0, 0.0], [0.0, 0.0, 56.0]], "symbols": "O Sr O O Sr B B O O O O B B Sr O O Sr O O Sr O O Sr B B O O O O B B Sr O O Sr O O Sr O O Sr B B O O O O B B Sr O O Sr O O Sr O O Sr B B O O O O B B Sr O O Sr O O Sr O O Sr B B O O O O B B Sr O O Sr O O Sr O O Sr B B O O O O B B Sr O O Sr O O Sr O O Sr B B O O O O B B Sr O O Sr O O Sr O O Sr B B O O O O B B Sr O O Sr O Pb O O O Ti O Ti O O Ti O O Ti O O Ti O Ti O O O Pb Pb O O O Ti O Ti O O Ti O O Ti O O Ti O Ti O O O Pb Pb O O O Ti O Ti O O Ti O O Ti O O Ti O Ti O O O Pb Pb O O O Ti O Ti O O Ti O O Ti O O Ti O Ti O O O Pb Pb O O O Ti O Ti O O Ti O O Ti O O Ti O Ti O O O Pb Pb O O O Ti O Ti O O Ti O O Ti O O Ti O Ti O O O Pb", "substrate_atoms": 144, "positions_from_the_learned_potential_A": [[-0.68, 6.99, 7.05], [-2.24, 1.36, 7.31], [-0.9, 3.32, 7.51], [-3.83, 3.15, 7.33], [-2.42, 5.23, 7.56], [-4.98, 3.57, 7.9], [-5.2, 7.44, 8.02], [-3.84, 7.33, 8.14], [-0.61, 0.46, 9.02], [-4.73, 4.43, 9.05], [-1.56, 5.24, 9.88], [-0.2, 5.14, 10.0], [-0.39, 1.27, 10.17], [-2.93, 7.31, 10.59], [-1.54, 1.73, 10.73], [-4.52, 1.46, 10.74], [-3.14, 3.53, 10.93], [-4.8, 5.65, 11.03], [-2.16, 7.28, 12.95], [-0.48, 1.72, 13.04], [-1.85, 3.8, 13.2], [-4.2, 3.5, 13.27], [-0.24, 5.65, 13.38], [-3.04, 3.96, 13.81], [-2.92, 0.1, 13.95], [-4.26, 0.01, 14.08], [-2.12, 0.87, 14.87], [-3.22, 4.72, 15.0], [-1.07, 5.58, 15.78], [-2.42, 5.49, 15.92], [-2.3, 1.63, 16.05], [-5.09, 7.67, 16.49], [-1.13, 2.08, 16.59], [-3.49, 1.79, 16.67], [-4.85, 3.87, 16.83], [-3.18, 6.03, 16.92], [-0.51, 7.64, 18.85], [-2.19, 2.08, 18.94], [-0.82, 4.15, 19.1], [-3.8, 3.86, 19.17], [-2.43, 6.0, 19.28], [-4.96, 4.31, 19.71], [-5.09, 0.46, 19.85], [-3.74, 0.37, 19.98], [-0.55, 1.22, 20.77], [-4.78, 5.08, 20.9], [-1.6, 5.93, 21.68], [-0.25, 5.84, 21.82], [-0.37, 1.99, 21.96], [-2.91, 0.3, 22.39], [-1.54, 2.44, 22.49], [-4.52, 2.15, 22.57], [-3.15, 4.23, 22.73], [-4.83, 6.38, 22.82], [-2.77, 7.46, 24.76], [-0.32, 2.54, 24.84], [-1.81, 4.4, 24.92], [-4.17, 4.24, 25.01], [-0.5, 6.41, 25.0], [-2.98, 4.54, 25.58], [-3.17, 0.62, 25.72], [-4.42, 0.75, 26.18], [-2.13, 1.44, 26.21], [-3.05, 5.09, 26.87], [-0.93, 6.18, 27.45], [-2.27, 6.0, 27.61], [-1.99, 2.15, 27.42], [-4.8, 0.64, 28.77], [-0.69, 2.5, 27.65], [-3.02, 2.39, 28.27], [-4.76, 4.46, 28.87], [-3.04, 6.63, 28.54], [-6.02, 6.99, 7.05], [-7.57, 1.36, 7.31], [-6.23, 3.32, 7.51], [-9.16, 3.15, 7.33], [-7.76, 5.23, 7.56], [-10.31, 3.57, 7.9], [-10.53, 7.44, 8.02], [-9.18, 7.33, 8.14], [-5.95, 0.46, 9.02], [-10.07, 4.43, 9.05], [-6.89, 5.24, 9.88], [-5.54, 5.14, 10.0], [-5.73, 1.27, 10.17], [-8.26, 7.31, 10.59], [-6.88, 1.73, 10.73], [-9.85, 1.46, 10.74], [-8.48, 3.53, 10.93], [-10.13, 5.65, 11.03], [-7.5, 7.28, 12.95], [-5.82, 1.72, 13.04], [-7.18, 3.8, 13.2], [-9.54, 3.5, 13.27], [-5.58, 5.65, 13.38], [-8.37, 3.96, 13.81], [-8.25, 0.1, 13.95], [-9.6, 0.01, 14.08], [-7.45, 0.87, 14.87], [-8.56, 4.72, 15.0], [-6.41, 5.58, 15.78], [-7.76, 5.49, 15.92], [-7.63, 1.63, 16.05], [-10.43, 7.67, 16.49], [-6.47, 2.08, 16.59], [-8.82, 1.79, 16.67], [-10.19, 3.87, 16.83], [-8.51, 6.03, 16.92], [-5.84, 7.64, 18.85], [-7.52, 2.08, 18.94], [-6.15, 4.15, 19.1], [-9.13, 3.86, 19.17], [-7.76, 6.0, 19.28], [-10.3, 4.31, 19.71], [-10.42, 0.46, 19.85], [-9.08, 0.37, 19.98], [-5.89, 1.22, 20.77], [-10.12, 5.08, 20.9], [-6.93, 5.93, 21.68], [-5.58, 5.84, 21.82], [-5.71, 1.99, 21.96], [-8.24, 0.3, 22.39], [-6.87, 2.44, 22.49], [-9.85, 2.15, 22.57], [-8.48, 4.23, 22.73], [-10.16, 6.38, 22.82], [-7.28, 0.48, 24.84], [-5.81, 2.52, 25.03], [-7.16, 4.69, 24.91], [-9.5, 4.46, 25.32], [-5.4, 6.43, 25.21], [-8.26, 4.95, 25.63], [-8.3, 0.86, 25.62], [-9.61, 0.54, 25.44], [-8.13, 1.74, 26.77], [-8.25, 5.78, 26.81], [-6.07, 6.28, 27.74], [-7.39, 6.18, 27.88], [-7.39, 2.32, 27.85], [-9.9, 0.41, 27.99], [-6.12, 2.68, 27.71], [-8.17, 2.51, 28.98], [-9.88, 4.32, 28.0], [-8.12, 6.47, 29.02], [-8.35, 0.46, 48.95], [-10.1, 2.74, 48.65], [-7.35, 2.56, 47.98], [-4.39, 0.67, 47.43], [-2.69, 0.7, 47.18], [-2.19, 2.63, 47.53], [-0.23, 2.65, 47.1], [-0.6, 0.71, 46.75], [-9.23, 2.62, 46.12], [-7.26, 2.58, 46.16], [-6.95, 0.66, 46.03], [-5.33, 2.59, 45.66], [-5.06, 0.67, 45.54], [-2.97, 0.69, 45.35], [-0.86, 2.62, 44.8], [-1.17, 0.69, 44.5], [-9.92, 0.69, 44.18], [-9.52, 2.61, 44.18], [-7.71, 2.6, 44.14], [-5.21, 0.66, 43.68], [-1.69, 0.67, 42.83], [-4.04, 2.65, 42.6], [-7.25, 0.64, 42.48], [-9.59, 2.63, 42.26], [-6.06, 2.62, 41.47], [-3.54, 0.65, 40.93], [-1.73, 0.72, 40.89], [-1.35, 2.62, 40.87], [-10.02, 2.62, 40.54], [-10.42, 0.69, 40.23], [-8.28, 2.6, 39.73], [-6.29, 2.6, 39.62], [-5.99, 0.69, 39.48], [-4.36, 2.62, 39.11], [-4.06, 0.7, 38.97], [-2.07, 0.7, 38.86], [-10.6, 2.61, 38.36], [-0.33, 0.68, 38.05], [-9.01, 0.68, 37.72], [-8.62, 2.58, 37.69], [-6.81, 2.66, 37.66], [-4.29, 0.68, 37.13], [-0.76, 0.67, 36.33], [-3.11, 2.65, 36.11], [-6.31, 0.64, 35.99], [-8.66, 2.63, 35.76], [-5.21, 2.63, 34.9], [-2.66, 0.69, 34.51], [-0.83, 0.7, 34.41], [-0.41, 2.61, 34.4], [-9.11, 2.62, 34.05], [-9.47, 0.69, 33.77], [-7.4, 2.62, 33.1], [-5.49, 2.62, 33.09], [-5.19, 0.69, 32.93], [-3.51, 2.62, 32.71], [-3.27, 0.71, 32.57], [-1.17, 0.7, 32.49], [-9.71, 2.62, 31.88], [-10.02, 0.69, 31.67], [-8.13, 0.68, 31.08], [-7.68, 2.61, 30.97], [-5.95, 2.62, 30.9], [-3.28, 0.75, 30.77], [-0.11, 0.65, 30.1], [-1.8, 2.6, 30.3], [-8.35, 4.32, 48.95], [-10.1, 6.6, 48.65], [-7.35, 6.42, 47.98], [-4.39, 4.54, 47.43], [-2.69, 4.56, 47.18], [-2.19, 6.49, 47.53], [-0.23, 6.51, 47.1], [-0.6, 4.57, 46.75], [-9.23, 6.48, 46.12], [-7.26, 6.44, 46.16], [-6.95, 4.52, 46.03], [-5.33, 6.45, 45.66], [-5.06, 4.53, 45.54], [-2.97, 4.55, 45.35], [-0.86, 6.48, 44.8], [-1.17, 4.55, 44.5], [-9.92, 4.55, 44.18], [-9.52, 6.47, 44.18], [-7.71, 6.46, 44.14], [-5.21, 4.52, 43.68], [-1.69, 4.53, 42.83], [-4.04, 6.51, 42.6], [-7.25, 4.51, 42.48], [-9.59, 6.49, 42.26], [-6.06, 6.48, 41.47], [-3.54, 4.51, 40.93], [-1.73, 4.59, 40.89], [-1.35, 6.48, 40.87], [-10.02, 6.48, 40.54], [-10.42, 4.55, 40.23], [-8.28, 6.47, 39.73], [-6.29, 6.46, 39.62], [-5.99, 4.55, 39.48], [-4.36, 6.48, 39.11], [-4.06, 4.57, 38.97], [-2.07, 4.56, 38.86], [-10.6, 6.48, 38.36], [-0.33, 4.54, 38.05], [-9.01, 4.55, 37.72], [-8.62, 6.44, 37.69], [-6.81, 6.52, 37.66], [-4.29, 4.55, 37.13], [-0.76, 4.53, 36.33], [-3.11, 6.51, 36.11], [-6.31, 4.51, 35.99], [-8.66, 6.49, 35.76], [-5.19, 6.48, 34.9], [-2.66, 4.56, 34.51], [-0.83, 4.56, 34.41], [-0.41, 6.48, 34.39], [-9.1, 6.48, 34.05], [-9.48, 4.55, 33.78], [-7.38, 6.47, 33.11], [-5.46, 6.47, 33.08], [-5.18, 4.55, 32.92], [-3.5, 6.48, 32.66], [-3.24, 4.53, 32.56], [-1.17, 4.53, 32.49], [-9.69, 6.48, 31.91], [-10.04, 4.55, 31.66], [-8.14, 4.53, 31.04], [-7.66, 6.48, 31.01], [-5.94, 6.47, 30.93], [-3.24, 4.5, 30.75], [-0.12, 4.61, 30.09], [-1.82, 6.53, 30.49]], "relaxed_positions_A": [[-0.68, 6.99, 7.05], [-2.24, 1.36, 7.31], [-0.9, 3.32, 7.51], [-3.83, 3.15, 7.33], [-2.42, 5.23, 7.56], [-4.98, 3.57, 7.9], [-5.2, 7.44, 8.02], [-3.84, 7.33, 8.14], [-0.61, 0.46, 9.02], [-4.73, 4.43, 9.05], [-1.56, 5.24, 9.88], [-0.2, 5.14, 10.0], [-0.39, 1.27, 10.17], [-2.93, 7.31, 10.59], [-1.54, 1.73, 10.73], [-4.52, 1.46, 10.74], [-3.14, 3.53, 10.93], [-4.8, 5.65, 11.03], [-2.16, 7.28, 12.95], [-0.48, 1.72, 13.04], [-1.85, 3.8, 13.2], [-4.2, 3.5, 13.27], [-0.24, 5.65, 13.38], [-3.04, 3.96, 13.81], [-2.92, 0.1, 13.95], [-4.26, 0.01, 14.08], [-2.12, 0.87, 14.87], [-3.22, 4.72, 15.0], [-1.07, 5.58, 15.78], [-2.42, 5.49, 15.92], [-2.3, 1.63, 16.05], [-5.09, 7.67, 16.49], [-1.13, 2.08, 16.59], [-3.49, 1.79, 16.67], [-4.85, 3.87, 16.83], [-3.18, 6.03, 16.92], [-0.51, 7.64, 18.85], [-2.19, 2.08, 18.94], [-0.82, 4.15, 19.1], [-3.8, 3.86, 19.17], [-2.43, 6.0, 19.28], [-4.96, 4.31, 19.71], [-5.09, 0.46, 19.85], [-3.74, 0.37, 19.98], [-0.55, 1.22, 20.77], [-4.78, 5.08, 20.9], [-1.6, 5.93, 21.68], [-0.25, 5.84, 21.82], [-0.37, 1.99, 21.96], [-2.91, 0.3, 22.39], [-1.54, 2.44, 22.49], [-4.52, 2.15, 22.57], [-3.15, 4.23, 22.73], [-4.83, 6.38, 22.82], [-2.76, 7.45, 24.75], [-0.33, 2.53, 24.84], [-1.81, 4.39, 24.91], [-4.17, 4.23, 25.01], [-0.5, 6.41, 25.01], [-2.98, 4.54, 25.58], [-3.16, 0.61, 25.71], [-4.41, 0.75, 26.17], [-2.11, 1.41, 26.22], [-3.05, 5.1, 26.86], [-0.93, 6.18, 27.46], [-2.27, 6.01, 27.6], [-2.0, 2.15, 27.42], [-4.8, 0.63, 28.76], [-0.69, 2.5, 27.66], [-3.04, 2.41, 28.25], [-4.75, 4.45, 28.86], [-3.04, 6.64, 28.53], [-6.02, 6.99, 7.05], [-7.57, 1.36, 7.31], [-6.23, 3.32, 7.51], [-9.16, 3.15, 7.33], [-7.76, 5.23, 7.56], [-10.31, 3.57, 7.9], [-10.53, 7.44, 8.02], [-9.18, 7.33, 8.14], [-5.95, 0.46, 9.02], [-10.07, 4.43, 9.05], [-6.89, 5.24, 9.88], [-5.54, 5.14, 10.0], [-5.73, 1.27, 10.17], [-8.26, 7.31, 10.59], [-6.88, 1.73, 10.73], [-9.85, 1.46, 10.74], [-8.48, 3.53, 10.93], [-10.13, 5.65, 11.03], [-7.5, 7.28, 12.95], [-5.82, 1.72, 13.04], [-7.18, 3.8, 13.2], [-9.54, 3.5, 13.27], [-5.58, 5.65, 13.38], [-8.37, 3.96, 13.81], [-8.25, 0.1, 13.95], [-9.6, 0.01, 14.08], [-7.45, 0.87, 14.87], [-8.56, 4.72, 15.0], [-6.41, 5.58, 15.78], [-7.76, 5.49, 15.92], [-7.63, 1.63, 16.05], [-10.43, 7.67, 16.49], [-6.47, 2.08, 16.59], [-8.82, 1.79, 16.67], [-10.19, 3.87, 16.83], [-8.51, 6.03, 16.92], [-5.84, 7.64, 18.85], [-7.52, 2.08, 18.94], [-6.15, 4.15, 19.1], [-9.13, 3.86, 19.17], [-7.76, 6.0, 19.28], [-10.3, 4.31, 19.71], [-10.42, 0.46, 19.85], [-9.08, 0.37, 19.98], [-5.89, 1.22, 20.77], [-10.12, 5.08, 20.9], [-6.93, 5.93, 21.68], [-5.58, 5.84, 21.82], [-5.71, 1.99, 21.96], [-8.24, 0.3, 22.39], [-6.87, 2.44, 22.49], [-9.85, 2.15, 22.57], [-8.48, 4.23, 22.73], [-10.16, 6.38, 22.82], [-7.28, 0.48, 24.85], [-5.8, 2.51, 25.03], [-7.16, 4.69, 24.91], [-9.5, 4.45, 25.33], [-5.4, 6.42, 25.22], [-8.26, 4.95, 25.63], [-8.3, 0.86, 25.61], [-9.61, 0.53, 25.43], [-8.13, 1.73, 26.77], [-8.26, 5.78, 26.81], [-6.07, 6.27, 27.74], [-7.39, 6.18, 27.88], [-7.39, 2.32, 27.85], [-9.9, 0.4, 27.99], [-6.12, 2.67, 27.7], [-8.17, 2.51, 28.99], [-9.87, 4.31, 28.01], [-8.12, 6.47, 29.02], [-8.36, 0.45, 48.96], [-10.11, 2.74, 48.65], [-7.35, 2.56, 47.99], [-4.4, 0.67, 47.43], [-2.69, 0.69, 47.19], [-2.2, 2.62, 47.54], [-0.23, 2.65, 47.11], [-0.61, 0.71, 46.75], [-9.23, 2.62, 46.12], [-7.27, 2.58, 46.17], [-6.96, 0.66, 46.03], [-5.33, 2.59, 45.67], [-5.07, 0.67, 45.55], [-2.97, 0.68, 45.36], [-0.87, 2.62, 44.81], [-1.17, 0.69, 44.51], [-9.92, 0.69, 44.18], [-9.53, 2.61, 44.19], [-7.72, 2.6, 44.15], [-5.22, 0.66, 43.68], [-1.7, 0.67, 42.83], [-4.04, 2.65, 42.61], [-7.25, 0.64, 42.49], [-9.6, 2.63, 42.26], [-6.07, 2.62, 41.47], [-3.55, 0.65, 40.93], [-1.74, 0.72, 40.9], [-1.35, 2.62, 40.87], [-10.03, 2.62, 40.55], [-10.43, 0.69, 40.23], [-8.29, 2.6, 39.74], [-6.29, 2.6, 39.63], [-6.0, 0.69, 39.48], [-4.37, 2.61, 39.12], [-4.07, 0.7, 38.97], [-2.08, 0.7, 38.86], [-10.61, 2.61, 38.37], [-0.33, 0.68, 38.05], [-9.02, 0.68, 37.73], [-8.63, 2.58, 37.7], [-6.82, 2.65, 37.67], [-4.29, 0.68, 37.13], [-0.77, 0.67, 36.34], [-3.11, 2.65, 36.11], [-6.32, 0.64, 35.99], [-8.66, 2.63, 35.77], [-5.22, 2.62, 34.91], [-2.67, 0.68, 34.51], [-0.84, 0.7, 34.4], [-0.4, 2.61, 34.4], [-9.11, 2.62, 34.06], [-9.47, 0.69, 33.77], [-7.4, 2.62, 33.1], [-5.49, 2.62, 33.1], [-5.18, 0.69, 32.95], [-3.51, 2.62, 32.71], [-3.26, 0.71, 32.57], [-1.17, 0.7, 32.49], [-9.71, 2.61, 31.88], [-10.02, 0.69, 31.66], [-8.13, 0.67, 31.07], [-7.67, 2.61, 30.98], [-5.94, 2.63, 30.9], [-3.28, 0.75, 30.77], [-0.12, 0.65, 30.09], [-1.79, 2.6, 30.28], [-8.36, 4.32, 48.96], [-10.11, 6.6, 48.65], [-7.35, 6.42, 47.99], [-4.4, 4.53, 47.43], [-2.69, 4.56, 47.19], [-2.2, 6.49, 47.54], [-0.23, 6.51, 47.11], [-0.61, 4.57, 46.75], [-9.23, 6.48, 46.12], [-7.27, 6.44, 46.17], [-6.96, 4.52, 46.03], [-5.33, 6.45, 45.67], [-5.07, 4.53, 45.55], [-2.97, 4.55, 45.36], [-0.87, 6.48, 44.81], [-1.17, 4.55, 44.51], [-9.92, 4.55, 44.18], [-9.53, 6.47, 44.19], [-7.72, 6.46, 44.15], [-5.22, 4.52, 43.68], [-1.7, 4.53, 42.83], [-4.04, 6.51, 42.61], [-7.25, 4.5, 42.49], [-9.6, 6.49, 42.26], [-6.07, 6.48, 41.47], [-3.55, 4.51, 40.93], [-1.74, 4.58, 40.9], [-1.35, 6.48, 40.87], [-10.03, 6.48, 40.55], [-10.43, 4.55, 40.23], [-8.29, 6.46, 39.74], [-6.29, 6.46, 39.63], [-6.0, 4.55, 39.48], [-4.37, 6.48, 39.12], [-4.07, 4.56, 38.97], [-2.08, 4.56, 38.86], [-10.61, 6.47, 38.37], [-0.33, 4.54, 38.05], [-9.02, 4.54, 37.73], [-8.63, 6.44, 37.7], [-6.82, 6.52, 37.67], [-4.29, 4.54, 37.13], [-0.77, 4.53, 36.34], [-3.11, 6.51, 36.11], [-6.32, 4.5, 35.99], [-8.66, 6.49, 35.77], [-5.2, 6.48, 34.91], [-2.67, 4.55, 34.51], [-0.83, 4.56, 34.4], [-0.4, 6.47, 34.39], [-9.1, 6.48, 34.05], [-9.47, 4.55, 33.78], [-7.39, 6.47, 33.11], [-5.47, 6.47, 33.09], [-5.17, 4.54, 32.94], [-3.51, 6.48, 32.65], [-3.24, 4.53, 32.56], [-1.17, 4.53, 32.5], [-9.69, 6.47, 31.91], [-10.03, 4.55, 31.65], [-8.14, 4.53, 31.03], [-7.66, 6.48, 31.01], [-5.93, 6.47, 30.94], [-3.24, 4.49, 30.75], [-0.12, 4.61, 30.09], [-1.82, 6.53, 30.48]], "largest_force_eV_per_A": 0.029}, "notes_on_the_results": {"warnings": ["PbTi₃O₇'s bare levels, and so the dipole, are those of its partly filled plane, and may be far from a real surface's. So may the line-up, where the crystals hardly bond."]}, "run_times": ["structure search with the learned potential PET-MAD and D3 (276 atoms): 867 s on 16 vCPUs (AMD EPYC).", "r²SCAN+rVV10 potentials and edges of a bulk crystal in our DFT code, 2 runs (22 to 36 atoms): 8 to 18 s each on 16 vCPUs (AMD EPYC).", "HSE06 band edges of a bulk crystal in our DFT code, 2 runs (22 to 36 atoms): 10 to 28 s each on 60 vCPUs (AMD EPYC).", "r²SCAN+rVV10 relaxation of a slab in our DFT code, 3 runs (132 to 276 atoms): 101 to 406 s each on 16 vCPUs (AMD EPYC).", "r²SCAN+rVV10 single point of a slab in our DFT code, 3 runs (132 to 276 atoms): 80 to 419 s each on 16 vCPUs (AMD EPYC)."]}